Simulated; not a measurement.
{"reaction": "MoF6 + Si(CH3)(OSiH3)3 → Mo(CH3)F5 + SiF(OSiH3)3", "site": "Si(CH3)(OSiH3)3 stands for a methyl. The surface is a low-k SiOCH.", "what": "Exchange. It breaks Mo–F and Si–C, and makes Mo–C and Si–F.", "about": "In area-selective deposition, unwanted growth often starts at a few sites or flaws of the surface that should stay bare. This is one first reaction at such a site, of a precursor, a fragment of one, an inhibitor, a co-reactant or a by-product. The second reactant is a small molecule that stands for one site of a surface, and its other groups only cap the bonds that would go on into the solid. It's free in the gas, so it lacks the solid's stiffness, crowding and neighbouring sites, and a cap that bends round and binds can set a value or a trend. Each molecule is taken as a monomer, though some dimerise, as many of Al's do. The entropies and rates are those of two free molecules, so they don't give a chance of sticking to a surface. The reaction was listed by rule, so the same pair may react faster in another way, and its molecules may never have been made. A complex may be held by a cap, and needn't be the lowest. Formulas show which atoms were joined at the start, and no multiple bonds.", "method": {"program": "PySCF 2.15.1, in Gaussian basis sets with density fitting. Elements beyond Kr have scalar-relativistic core potentials, and lighter ones no relativity.", "search": "The learned potential OrbMol-v2 searched each molecule's shapes, conformers and spins. It sought the path from random guesses with the bonds half made, and by drawing the free molecules together, and followed each saddle down on both sides. Isomers of one complex are taken to interconvert freely.", "structures": "The lowest few forms of each molecule and the lowest path's saddles were relaxed in ωB97X-D3(BJ), in def2-TZVP with def2-SVP on C and H. So were that path's intermediates, and the reactants' complex and the deepest one where the potential binds them by over 34 kJ/mol, in one whole spin. That functional also gave the harmonic vibrations (by finite differences), the dipoles, the Mayer bond orders and the Hirshfeld charges, whose free atoms are spherical, spin-restricted Hartree–Fock ones.", "energies": "Single points on those structures in def2-TZVPD, with no counterpoise correction. ωB97M-V is the main method, and each molecule has the spin that is lowest in it. Open shells are unrestricted, and so is a singlet saddle, pair's complex or molecule with a partly filled d shell, where ωB97X-D3(BJ) finds that lower. Those states were tested for stability only in that functional, from which the others start. The d⁰ molecules of Cr, Ru and Os were tested too, unless a doubt says otherwise, but are taken as open shells only where all four functionals prefer that by 8 kJ/mol or more, since exact exchange favours it. Other singlet molecules are restricted and untested. r²SCAN has no exact exchange, and usually puts barriers too low. Spin–orbit coupling is left out, but for the levels of free O, OH and halogen atoms, which are from separate first-order PBE0 runs in our DFT code.", "CCSD(T)": "On restricted Hartree–Fock orbitals with a frozen core, in def2-TZVPP, plus MP2's change on going to def2-QZVPP. It isn't extrapolated to a complete basis. Transition metals' outer s and p shells, and the d shells of Ga to Br and In to I, are correlated in these valence bases with no counterpoise correction, which overbinds their saddles and complexes (by up to 26 kJ/mol, or 39%, in a few tests in MP2).", "thermal_terms": "Ideal gases at 1 bar, of rigid rotors with unscaled harmonic vibrations, each in one conformer. The entropy of modes under about 100 cm⁻¹ is damped by Grimme's formula. All the methods share these terms.", "rates": "Transition-state theory from the free reactants over each saddle, with Eckart's tunnelling. That is in series with their meeting, as hard spheres 5 Å across, and with the products' parting, by detailed balance with such a meeting (or for a single product, with its falling apart at kT/h). They're forward rates, in the limit of high pressure, with any complex in a steady state. An error of 10 kJ/mol changes one eightfold at 300 °C. The shared entropies' error can be tenfold too, and isn't in the spread."}, "known_errors": ["Against measurements on small molecules, ωB97M-V missed three of our five marks. Its reaction enthalpies are off by 7 kJ/mol on average (8%) in 27 cases with no transition metal, which passed, and by 20 (24%) in 14 with one, which missed. Its 16 rates of abstraction are off threefold on average, which passed. Its 12 other rates are off twentyfold, and their changes between like cases by 106%, which missed. The worst are its only two of transition metals: Ti(NMe2)4 with NH3 is ten million times too slow, for no known reason, and Fe(CO)4 with H2, which changes spin, 20,000 times too fast. Its 20 activation energies are off by 7 kJ/mol (42%), which missed. In that order CCSD(T), which lacks that Ti case, is off by 6%, 16%, elevenfold, eightfold and 21%. Four more cases have no calculated rate. Nearly all the rates are of silanes and germanes, and none is of Mo, W, Ru, Rh or Ir, nor of an exchange between centres, a silylation, an addition to an oxo or a transfer of O.", "In 47 random cases with a rate, most of them small, a separate search from other random starts gave one over ten times higher in 1 (2%), by 300,000 times, and over ten times lower in 2.", "DFT refines only the potential's lowest saddle for a stage, unless that fails. ", "No site's model was checked against a measurement on a surface. So a small difference between two sites may be chance."], "molecules": {"MoF6": {"spin": "singlet", "reacting_bonds": ["Mo–F 1.82 Å, order 0.97"], "charges_e": ["Mo +1.15"], "dipole_D": 0.0, "symmetry_number": 24}, "Si(CH3)(OSiH3)3": {"spin": "singlet", "reacting_bonds": ["Si–C 1.84 Å, order 1.22"], "charges_e": ["Si +0.57"], "dipole_D": 0.15, "symmetry_number": 3}, "Mo(CH3)F5": {"spin": "singlet", "reacting_bonds": ["Mo–C 2.11 Å, order 1.10"], "charges_e": ["Mo +1.07"], "dipole_D": 2.47, "symmetry_number": 1}, "SiF(OSiH3)3": {"spin": "singlet", "reacting_bonds": ["Si–F 1.58 Å, order 1.22"], "charges_e": ["Si +0.63"], "dipole_D": 2.32, "symmetry_number": 3}}, "reaction_enthalpy_at_298_K_kJ_mol": {"ωB97M-V": -25.3, "PW6B95-D3(BJ)": -27.2, "PBE0-D3(BJ)": -17.8, "r²SCAN-D4": -5.2, "CCSD(T)": -39.8, "range": "34.6 kJ/mol, 150% of their mean size", "signs": "agree"}, "of_which_zero_point_kJ_mol": 2.6, "reaction_entropy_at_298_K_J_mol_K": 19.1, "ωB97M-V_reaction_free_energy_at_1_bar_kJ_mol": {"100 °C": -32.3, "200 °C": -33.9, "300 °C": -35.4, "400 °C": -36.9}, "paths": [{"whole_spin": "singlet", "tries": 200, "path": "The lowest found. A lower one may exist.", "stages": [{"saddle_between": "the reactants' complex and the products' complex, by descents on the potential, whose saddle is like this one", "imaginary_mode_cm-1": "275i", "enthalpy_over_the_free_reactants_at_298_K_kJ_mol": {"ωB97M-V": 189.5, "PW6B95-D3(BJ)": 180.0, "PBE0-D3(BJ)": 195.9, "r²SCAN-D4": 188.8, "range": "15.9 kJ/mol, 8% of their mean size", "signs": "agree"}, "of_which_zero_point_kJ_mol": 6.4, "entropy_at_298_K_J_mol_K": -203.3, "parting": ["Mo–F 2.02 Å, order 0.49", "Si–C 2.08 Å, order 0.52"], "forming": ["Mo–C 2.37 Å, order 0.73", "Si–F 2.00 Å, order 0.36"], "charge_on_the_first_reactants_atoms_e": -0.02, "structure_Å": "Mo 0.00 0.00 0.00; F -1.38 1.19 -0.01; F 0.28 0.91 1.57; F 0.63 -1.31 1.13; F -0.40 0.36 -1.95; F 1.46 0.96 -0.54; F -1.36 -1.22 -0.17; C 1.17 -1.60 -1.31; H 1.00 -2.62 -0.98; H 1.77 -1.58 -2.24; H 1.97 -1.17 -0.68; Si -0.15 -1.38 -2.90; O -1.77 -1.42 -2.93; Si -3.07 -0.41 -2.97; H -4.18 -1.17 -3.61; H -3.46 -0.01 -1.60; H -2.75 0.79 -3.78; O 0.16 -2.95 -3.27; Si -0.86 -4.11 -3.85; H -0.01 -5.27 -4.23; H -1.58 -3.62 -5.05; H -1.83 -4.52 -2.81; O 0.60 -0.54 -4.06; Si 0.96 1.02 -4.47; H -0.26 1.85 -4.50; H 1.57 0.98 -5.82; H 1.93 1.57 -3.50"}]}], "rates": {"°C": [100, 200, 300, 400], "log10_rate_constant_cm3_per_molecule_and_s": {"ωB97M-V": [-43.6, -37.8, -34.0, -31.3], "PW6B95-D3(BJ)": [-42.2, -36.7, -33.1, -30.5], "PBE0-D3(BJ)": [-44.5, -38.5, -34.6, -31.8], "r²SCAN-D4": [-43.5, -37.7, -33.9, -31.2], "range": [2.3, 1.8, 1.5, 1.3]}, "ωB97M-V_log10_chance_per_collision": [-33.9, -28.2, -24.4, -21.8], "ωB97M-V_limited_at_300_°C_by": "a saddle", "ωB97M-V_tunnelling_factor_at_the_highest_saddle": [1.0, 1.0, 1.0, 1.0]}, "run_times": ["search over shapes, conformers and spins, with the learned potential OrbMol-v2, 4 runs (7 to 20 atoms): 24 to 109 s each on 4 vCPUs (AMD EPYC, Intel Xeon).", "ωB97X-D3(BJ) relaxations and vibrations, and single points in four functionals, in PySCF, 2 runs (7 to 10 atoms): 222 to 453 s each on 8 vCPUs (AMD EPYC, Intel Xeon).", "ωB97X-D3(BJ) relaxations and vibrations, and single points in four functionals, in PySCF, 2 runs (17 to 20 atoms): 697 to 857 s each on 16 vCPUs (AMD EPYC).", "search for a reaction's path, with the learned potential OrbMol-v2, 2 runs (27 atoms): 1,318 to 1,415 s each on 16 vCPUs (AMD EPYC).", "ωB97X-D3(BJ) saddle search and vibrations, and single points in four functionals, in PySCF (27 atoms): 4,609 s on 32 vCPUs (AMD EPYC).", "CCSD(T) in a triple-zeta basis, and MP2 in that and a quadruple-zeta one, in PySCF, 2 runs (7 to 10 atoms): 585 to 1,304 s each on 16 vCPUs (AMD EPYC).", "CCSD(T) in a triple-zeta basis, and MP2 in that and a quadruple-zeta one, in PySCF, 2 runs (17 to 20 atoms): 2,596 to 6,911 s each on 32 vCPUs (AMD EPYC)."]}